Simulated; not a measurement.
{"series": "Adsorption of WF6 on monoclinic HfO₂(-111)", "what_changes": "how the surface is ended", "about": "These values are gathered from the members' own records, and the series may have further members that aren't given here. A pair of members is compared in the methods that have both. The methods disagree on it if two put it in opposite orders, each by more than any stated margin, and it's otherwise too close to tell if one is within that margin. Signs are counted likewise. A percentage is null where the mean size is within the margin. Agreement between methods doesn't show that they're right.", "quantities": [{"quantity": "adsorption energy, in eV", "methods_and_checks": ["Plane-wave PAW DFT, with one adsorbate in a periodic slab's cell. A learned potential proposed the poses, r²SCAN+rVV10 relaxed the best, and the other functionals took its lowest structure, which they relaxed again on metals and left as it was elsewhere, so another form may be lower in them. Each value is for the lowest structure found in which the adsorbate stays whole, counted from the clean slab and the free adsorbate, and is negative for binding. A member that reacted in every start, or in effect in its lowest structure, is missing. Reactions weren't searched for and no barrier was calculated, so a member with no remark on a lower product may be only metastable too. Members can also differ in their cell, as each one's coverage shows, and unlike surfaces in their slab's thickness and in how fully they're ended."], "members": [{"member": "bare monoclinic HfO₂(-111)", "note": "0.8 per nm²; W bonded to the surface's O at 1.83 Å; the search also met a lower product of a reaction, at -3.06 eV in r²SCAN+rVV10; its class is unchecked against measurements", "r²SCAN+rVV10": -2.7, "rev-vdW-DF2": -2.11, "RPBE-D3": -1.71, "HSE06-D3": -2.67, "ωB97M-V": -2.78}, {"member": "chlorinated monoclinic HfO₂(-111), with 2.3 terminal Cl and 6.9 bridging Cl per nm²", "note": "0.8 per nm²; no bond to the surface; its class is unchecked against measurements", "r²SCAN+rVV10": -0.32, "rev-vdW-DF2": -0.24, "RPBE-D3": -0.3, "HSE06-D3": -0.42, "ωB97M-V": -0.33}, {"member": "fluorinated monoclinic HfO₂(-111), with 18.3 F per nm²", "note": "0.8 per nm²; F bonded to the surface's Hf at 2.40 Å, with 1 Hf–F bond of the slab opened; counted from a metastable form of the clean slab; its class is unchecked against measurements", "r²SCAN+rVV10": -0.52, "rev-vdW-DF2": -0.27, "RPBE-D3": -0.19, "HSE06-D3": -0.55, "ωB97M-V": -0.49}, {"member": "hydroxylated monoclinic HfO₂(-111), with 2.3 terminal OH and 2.3 bridging OH per nm²", "note": "0.8 per nm²; W bonded to the surface's O at 1.95 Å, hydrogen-bonded; its class is unchecked against measurements", "r²SCAN+rVV10": -2.74, "rev-vdW-DF2": -1.97, "RPBE-D3": -1.28, "HSE06-D3": -2.52, "ωB97M-V": -2.71}, {"member": "hydroxylated monoclinic HfO₂(-111), with 2.3 terminal OH, 2.3 bridging OH and 2.3 H₂O per nm²", "note": "0.8 per nm²; W bonded to the surface's O at 1.95 Å, hydrogen-bonded, with 1 Hf–O bond of the slab opened; its class is unchecked against measurements", "r²SCAN+rVV10": -2.77, "rev-vdW-DF2": -1.97, "RPBE-D3": -1.28, "HSE06-D3": -2.58, "ωB97M-V": -2.72}], "agreement": {"margin": 0.05, "all methods": {"on_each_member's_sign": {"agree": 5, "disagree": 0}, "on_each_pair's_order": {"agree": 6, "disagree": 2, "too_close_to_tell": 2}}, "rev-vdW-DF2 against r²SCAN+rVV10": {"on_each_member's_sign": {"agree": 5, "disagree": 0}, "on_each_pair's_order": {"agree": 6, "disagree": 1, "too_close_to_tell": 3}, "mean_difference": 0.498, "mean_absolute_difference_as_percent_of_the_mean_size": 27.5, "mean_absolute_difference_in_changes_between_members_as_percent_of_their_mean_size": 27.5}, "RPBE-D3 against r²SCAN+rVV10": {"on_each_member's_sign": {"agree": 5, "disagree": 0}, "on_each_pair's_order": {"agree": 6, "disagree": 2, "too_close_to_tell": 2}, "mean_difference": 0.858, "mean_absolute_difference_as_percent_of_the_mean_size": 47.4, "mean_absolute_difference_in_changes_between_members_as_percent_of_their_mean_size": 57.2}, "HSE06-D3 against r²SCAN+rVV10": {"on_each_member's_sign": {"agree": 5, "disagree": 0}, "on_each_pair's_order": {"agree": 7, "disagree": 1, "too_close_to_tell": 2}, "mean_difference": 0.062, "mean_absolute_difference_as_percent_of_the_mean_size": 6.3, "mean_absolute_difference_in_changes_between_members_as_percent_of_their_mean_size": 12.1}, "ωB97M-V against r²SCAN+rVV10": {"on_each_member's_sign": {"agree": 5, "disagree": 0}, "on_each_pair's_order": {"agree": 7, "disagree": 1, "too_close_to_tell": 2}, "mean_difference": 0.004, "mean_absolute_difference_as_percent_of_the_mean_size": 2.2, "mean_absolute_difference_in_changes_between_members_as_percent_of_their_mean_size": 4.2}}}]}